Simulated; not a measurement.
{"formula": "CaRh2Ge", "space_group": "P6_3/mmc", "property": "orbital make-up of the electronic states", "method": {"name": "r²SCAN, with Löwdin's projections of the states", "program": "our DFT code", "known_error": "In our tests on 61 crystals, our DFT code and VASP agreed within 0.05 eV on a centre and 1 point on a share nine times in ten, but another choice of orbitals often changes a share by 10 to 60% of itself, and typically moves a centre by 0.1 eV, or by 0.3 for an early metal's d and 0.7 for a metal's p."}, "notes": ["Our DFT code projects the states on free atoms' orbitals, made orthogonal by Löwdin's method, and our own script averages over energy, so counts and shares are approximate.", "A shell's centre is the mean energy of the middle 80% of its filled states, over all its element's atoms, and its marks are the means around their 10% and 90% points. Its count includes its share of the bonds, so a formally empty shell has one too.", "Energies are from the Fermi level, and states are counted down to −12 eV, or −17 for Ge 4s and Ge 4p. A shell may have gaps between its marks, so its centre is a mean and needn't be a level. Weight in a distant band can pull a mark far out, and the centre too.", "Densities of states are of both spins, and are converged to about 5%, except beside narrow peaks and in dips. Those at the Fermi level are averaged over about 0.1 eV, so beside a steep edge they take in its tail.", "The rest of the states lies in shells that aren't named, such as most elements' outer s, or in no orbital, as between the atoms. Most metals' empty p shells aren't projected on, so their neighbours' counts and shares take in part of that weight.", "The empty d shell of Ca is projected on for the shares, and not for the counts.", "The d shell of Ca is wide enough to take in part of the neighbours' states, so its weight at the Fermi level can be too high."], "values": {"filled_shells": {"Rh 4d": {"electrons_per_atom": 8.5, "centre_eV": -2.3, "lower_mark_eV": -4.4, "upper_mark_eV": -0.8}, "Ge 4s": {"electrons_per_atom": 1.4, "centre_eV": -9.33, "lower_mark_eV": -10.6, "upper_mark_eV": -4.3}, "Ge 4p": {"electrons_per_atom": 2.8, "centre_eV": -3.83, "lower_mark_eV": -5.5, "upper_mark_eV": -1.1}}, "states_at_the_fermi_level_per_eV_per_atom": 0.53, "mean_states_per_eV_per_atom_in_ranges_from_the_fermi_level": {"−1.5 to 0 eV": 1.04, "−0.3 to 0 eV": 0.55, "0 to 0.3 eV": 0.47, "0 to 1.5 eV": 0.38}, "shares_at_the_fermi_level_percent": {"Rh 4d": 54, "Ge 4p": 21, "Ca 3d": 10, "Ge 4s": 2, "the rest": 13}, "states_at_the_fermi_level_per_eV_per_atom_of_its_element": {"Ca 3d": 0.21, "Rh 4d": 0.57, "Ge 4s": 0.044, "Ge 4p": 0.44}}, "structure": {"cell": {"a": 5.596, "c": 15.342}, "sites": [["Ca", "2c", "1/3", "2/3", 0.25], ["Ca", "4f", "1/3", "2/3", 0.0415], ["Rh", "12k", 0.1669, 0.3338, 0.6295], ["Ge", "2a", 0, 0, 0], ["Ge", "2b", 0, 0, 0.25], ["Ge", "2d", "1/3", "2/3", 0.75]], "relaxed_in": "r²SCAN", "starting_structure": "a guess, made by putting other elements into another crystal's structure, and relaxing or resizing it with learned potentials"}, "ground_state": {"method": "r²SCAN", "program": "our DFT code", "energy_above_hull_meV_per_atom": 5, "magnetic_order": "none"}, "notes_on_the_results": {"notes": ["Within 1.5 eV of the Fermi level the density of states, per eV and atom and averaged over about 0.1 eV, is highest (1.70) at −1.20 eV. Within 1.5 eV of the Fermi level it is lowest (0.20) at +0.95 eV."]}, "run_times": {"this_property": ["Our DFT code, r²SCAN single point with density of states, 2 runs (24 atoms, 192 k-points, 980-point k-mesh for the density of states): 54 to 85 s each on 16 vCPUs (Intel Xeon).", "Of these, the runs added for the analysis of the shells (methods run: r²SCAN) used 14 vCPU-minutes.", "Of these, the runs added for the analysis of the Fermi level (methods run: r²SCAN) used 23 vCPU-minutes.", "A calculation may also rest on runs that weren't added for it."]}}